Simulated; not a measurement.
{"series": "Ordered monolayers: R = octyl; bare rutile SnO₂(110); 4.66 molecules per nm²", "what_changes": "the head", "about": "These values are gathered from the members' own records, and the series may have further members that aren't given here. A pair of members is compared in the methods that have both. The methods disagree on it if two put it in opposite orders, each by more than any stated margin, and it's otherwise too close to tell if one is within that margin. Signs are counted likewise. A percentage is null where the mean size is within the margin. Agreement between methods doesn't show that they're right.", "quantities": [{"quantity": "the energy of the equation, per molecule, in eV", "methods_and_checks": ["Plane-wave PAW DFT in VASP 6.6.1, at 0 K with no vibrations. rev-vdW-DF2 relaxed the structures, and r²SCAN+rVV10, optB88-vdW and BEEF-vdW are single points on those. These calculations missed our marks against measured monolayers, as their changes of work function are off by 69 to 87%, mostly too negative, and their energies are unchecked. A second, harder search of 55 random layers found a packing over 0.1 eV lower for 3 of them, by up to 0.3 eV (16%). It moved their changes of work function, which depend strongly on the packing, by about 0.14 eV (12%) on average, and by up to 1.6 eV."], "members": [{"member": "R–COOH → RCOO* + H*", "note": "Not every molecule has a bond to the face, going by distances. Protons moved as it relaxed. In each cell the molecules have given 1 to the face, where by the equation they give 2. The values are of the relaxed structure.", "rev-vdW-DF2": -2.39, "r²SCAN+rVV10": -2.65, "optB88-vdW": -2.77, "BEEF-vdW": -1.96}, {"member": "R–NH₂ → RNH₂*", "note": "Not every molecule has a bond to the face, going by distances.", "rev-vdW-DF2": -1.87, "r²SCAN+rVV10": -1.98, "optB88-vdW": -2.19, "BEEF-vdW": -1.55}, {"member": "R–OH → RO* + H*", "note": "Protons moved as it relaxed. In each cell the molecules have given 1 to the face, where by the equation they give 2. The values are of the relaxed structure.", "rev-vdW-DF2": -1.88, "r²SCAN+rVV10": -2.1, "optB88-vdW": -2.21, "BEEF-vdW": -1.29}, {"member": "R–PO(OH)₂ → RPO₃H* + H*", "note": "Not every molecule has a bond to the face, going by distances. A proton has passed between the cell's heads, which hold 0 and 2 acidic H, so the equation gives only their average form.", "rev-vdW-DF2": -3.13, "r²SCAN+rVV10": -3.45, "optB88-vdW": -3.53, "BEEF-vdW": -2.56}, {"member": "R–SH → RS* + H*", "note": "The layer closes the slab's gap, so electrons pass between the molecules and the slab. These functionals' gaps are too small, so the change of work function may be far off: for a thiol on SnO₂ that transfer made about 1 eV (40%) of it.", "rev-vdW-DF2": -1.84, "r²SCAN+rVV10": -1.99, "optB88-vdW": -2.14, "BEEF-vdW": -1.33}, {"member": "R–SO₃H → RSO₃* + H*", "note": "Not every molecule has a bond to the face, going by distances.", "rev-vdW-DF2": -2.65, "r²SCAN+rVV10": -2.97, "optB88-vdW": -3.05, "BEEF-vdW": -2.12}], "agreement": {"margin": 0.1, "all methods": {"on_each_member's_sign": {"agree": 6, "disagree": 0}, "on_each_pair's_order": {"agree": 12, "disagree": 1, "too_close_to_tell": 2}}, "r²SCAN+rVV10 against rev-vdW-DF2": {"on_each_member's_sign": {"agree": 6, "disagree": 0}, "on_each_pair's_order": {"agree": 12, "disagree": 0, "too_close_to_tell": 3}, "mean_difference": -0.23, "mean_absolute_difference_as_percent_of_the_mean_size": 10.0, "mean_absolute_difference_in_changes_between_members_as_percent_of_their_mean_size": 17.2}, "optB88-vdW against rev-vdW-DF2": {"on_each_member's_sign": {"agree": 6, "disagree": 0}, "on_each_pair's_order": {"agree": 12, "disagree": 0, "too_close_to_tell": 3}, "mean_difference": -0.355, "mean_absolute_difference_as_percent_of_the_mean_size": 15.5, "mean_absolute_difference_in_changes_between_members_as_percent_of_their_mean_size": 8.5}, "BEEF-vdW against rev-vdW-DF2": {"on_each_member's_sign": {"agree": 6, "disagree": 0}, "on_each_pair's_order": {"agree": 12, "disagree": 0, "too_close_to_tell": 3}, "mean_difference": 0.492, "mean_absolute_difference_as_percent_of_the_mean_size": 21.4, "mean_absolute_difference_in_changes_between_members_as_percent_of_their_mean_size": 19.2}}}, {"quantity": "the change of work function, in eV", "methods_and_checks": ["Plane-wave PAW DFT in VASP 6.6.1, at 0 K with no vibrations. rev-vdW-DF2 relaxed the structures, and r²SCAN+rVV10, optB88-vdW and BEEF-vdW are single points on those. These calculations missed our marks against measured monolayers, as their changes of work function are off by 69 to 87%, mostly too negative, and their energies are unchecked. A second, harder search of 55 random layers found a packing over 0.1 eV lower for 3 of them, by up to 0.3 eV (16%). It moved their changes of work function, which depend strongly on the packing, by about 0.14 eV (12%) on average, and by up to 1.6 eV."], "members": [{"member": "R–COOH → RCOO* + H*", "note": "Not every molecule has a bond to the face, going by distances. Protons moved as it relaxed. In each cell the molecules have given 1 to the face, where by the equation they give 2. The values are of the relaxed structure.", "rev-vdW-DF2": -2.17, "r²SCAN+rVV10": -2.24, "optB88-vdW": -2.16, "BEEF-vdW": -2.11}, {"member": "R–NH₂ → RNH₂*", "note": "Not every molecule has a bond to the face, going by distances.", "rev-vdW-DF2": -2.09, "r²SCAN+rVV10": -2.14, "optB88-vdW": -2.1, "BEEF-vdW": -2.07}, {"member": "R–OH → RO* + H*", "note": "Protons moved as it relaxed. In each cell the molecules have given 1 to the face, where by the equation they give 2. The values are of the relaxed structure.", "rev-vdW-DF2": -2.01, "r²SCAN+rVV10": -2.06, "optB88-vdW": -2.01, "BEEF-vdW": -1.96}, {"member": "R–PO(OH)₂ → RPO₃H* + H*", "note": "Not every molecule has a bond to the face, going by distances. A proton has passed between the cell's heads, which hold 0 and 2 acidic H, so the equation gives only their average form.", "rev-vdW-DF2": -1.59, "r²SCAN+rVV10": -1.63, "optB88-vdW": -1.59, "BEEF-vdW": -1.52}, {"member": "R–SH → RS* + H*", "note": "The layer closes the slab's gap, so electrons pass between the molecules and the slab. These functionals' gaps are too small, so the change of work function may be far off: for a thiol on SnO₂ that transfer made about 1 eV (40%) of it.", "rev-vdW-DF2": -2.65, "r²SCAN+rVV10": -2.31, "optB88-vdW": -2.63, "BEEF-vdW": -2.48}, {"member": "R–SO₃H → RSO₃* + H*", "note": "Not every molecule has a bond to the face, going by distances.", "rev-vdW-DF2": -0.77, "r²SCAN+rVV10": -0.77, "optB88-vdW": -0.77, "BEEF-vdW": -0.66}], "agreement": {"margin": 0.3, "all methods": {"on_each_member's_sign": {"agree": 6, "disagree": 0}, "on_each_pair's_order": {"agree": 9, "disagree": 0, "too_close_to_tell": 6}}, "r²SCAN+rVV10 against rev-vdW-DF2": {"on_each_member's_sign": {"agree": 6, "disagree": 0}, "on_each_pair's_order": {"agree": 9, "disagree": 0, "too_close_to_tell": 6}, "mean_difference": 0.0217, "mean_absolute_difference_as_percent_of_the_mean_size": 4.9, "mean_absolute_difference_in_changes_between_members_as_percent_of_their_mean_size": 19.7}, "optB88-vdW against rev-vdW-DF2": {"on_each_member's_sign": {"agree": 6, "disagree": 0}, "on_each_pair's_order": {"agree": 12, "disagree": 0, "too_close_to_tell": 3}, "mean_difference": 0.00333, "mean_absolute_difference_as_percent_of_the_mean_size": 0.4, "mean_absolute_difference_in_changes_between_members_as_percent_of_their_mean_size": 1.6}, "BEEF-vdW against rev-vdW-DF2": {"on_each_member's_sign": {"agree": 6, "disagree": 0}, "on_each_pair's_order": {"agree": 12, "disagree": 0, "too_close_to_tell": 3}, "mean_difference": 0.08, "mean_absolute_difference_as_percent_of_the_mean_size": 4.3, "mean_absolute_difference_in_changes_between_members_as_percent_of_their_mean_size": 8.4}}}]}